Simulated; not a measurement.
{"formula": "Fr4PoS", "space_group": "P4/mmm", "property": "band gap", "method": {"name": "HSE06, without phonons or spin–orbit coupling, but for the values that name the coupling", "program": "dft", "known_error": "We have no test against measurement on compounds of Po or At, and in our tests on 56 of Tl, Pb or Bi, HSE06 without spin–orbit coupling missed the measured gap by 0.5 eV on average, and was usually too wide."}, "notes": ["The change that spin–orbit coupling makes to the gap is from HSE06 made self-consistent with it.", "In our tests on 16 gaps under 4 eV, HSE06 with the coupling was 0.2 eV narrower than measured on average, and it can be 1 eV narrower in an ionic crystal.", "The remaining notes are on the crystal's structure and ground state.", "Nearly all the compounds of Fr and Po from which the hull is built are copies of like elements' compounds, so a missing competing phase is likelier than usual."], "values": {"band_gap_eV": 1.84, "gap_type": "direct", "valence_top_at": "Γ", "conduction_bottom_at": "Γ", "least_direct_gap_eV": 1.84, "band_gap_with_spin_orbit_eV": 1.42, "least_direct_gap_with_spin_orbit_eV": 1.42}, "structure": {"cell": {"a": 6.067, "c": 8.925}, "sites": [["Fr", "4i", 0, 0.5, 0.2737], ["Po", "1a", 0, 0, 0], ["S", "1d", 0.5, 0.5, 0.5]], "relaxed_in": "r²SCAN+rVV10", "starting_structure": "a guess, made by putting other elements into another crystal's structure, with its cell estimated from like compounds, by learned potentials and a fit to DFT's volumes"}, "ground_state": {"method": "r²SCAN+rVV10", "program": "dft", "energy_above_hull_meV_per_atom": 44, "band_gap_eV": 1.35, "band_gap_with_spin_orbit_eV": 1.02, "magnetic_order": "none"}, "run_times": {"this_property": ["HSE06 single point with band energies (6 atoms, 75 k-points, bands at 6 k-points): 31 s on 32 vCPUs (Intel Xeon).", "HSE06 single point (6 atoms, 18 k-points): 10 s on 16 vCPUs (Intel Xeon).", "HSE06+SOC single point (6 atoms, 18 k-points): 3.0 min on 32 vCPUs (Intel Xeon).", "Together these used 1.9 vCPU-hours."]}}